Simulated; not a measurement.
{"reaction": "GeH(CH2CH3)3 + Zn(C2H5)2 → Ge(CH2CH3)4 + ZnH(C2H5)", "what": "Exchange of ligands in the gas: H on Ge changes places with C2H5 on the Zn of Zn(C2H5)2.", "about": "One reaction of two uncharged molecules in the gas. The first is a precursor for atomic layer or chemical vapour deposition, a fragment of one or the product of its earlier exchanges, and the other a co-reactant, etchant, by-product or radical that it may meet. Such reactions run where doses overlap, and are only analogues of those on a surface. The reaction was listed by rule, so the same pair may react faster in another way, and its molecules may never have been made. Each is taken as a monomer, though some, such as BH3 and many of Al's, dimerise. Formulas show which atoms are joined, and no multiple bonds.", "method": {"program": "PySCF 2.15.1, in Gaussian basis sets with density fitting. Elements beyond Kr have scalar-relativistic core potentials, and lighter ones no relativity.", "search": "The learned potential OrbMol-v2 searched each molecule's shapes, conformers and spins. It sought the path from random guesses with the bonds half made, and by drawing the free molecules together, and followed each saddle down on both sides. Isomers of one complex are taken to interconvert freely.", "structures": "The lowest few forms of each molecule and the lowest path's saddles were relaxed in ωB97X-D3(BJ), in def2-TZVP with def2-SVP on C and H. So were that path's intermediates, and the reactants' complex and the deepest one where the potential binds them by over 34 kJ/mol, in one whole spin. That functional also gave the harmonic vibrations (by finite differences), the dipoles, the Mayer bond orders and the Hirshfeld charges, whose free atoms are spherical, spin-restricted Hartree–Fock ones.", "energies": "Single points on those structures in def2-TZVPD, with no counterpoise correction. ωB97M-V is the main method, and each molecule has the spin that is lowest in it. Open shells are unrestricted, and so is a singlet saddle, pair's complex or molecule with a partly filled d shell, where ωB97X-D3(BJ) finds that lower. Those states were tested for stability only in that functional, from which the others start. The d⁰ molecules of Cr, Ru and Os were tested too, unless a doubt says otherwise, but are taken as open shells only where all four functionals prefer that by 8 kJ/mol or more, since exact exchange favours it. Other singlet molecules are restricted and untested. r²SCAN has no exact exchange, and usually puts barriers too low. Spin–orbit coupling is left out, but for the levels of free O, OH and halogen atoms, which are from separate first-order PBE0 runs in our DFT code.", "thermal_terms": "Ideal gases at 1 bar, of rigid rotors with unscaled harmonic vibrations, each in one conformer. The entropy of modes under about 100 cm⁻¹ is damped by Grimme's formula. All the methods share these terms.", "rates": "Transition-state theory from the free reactants over each saddle, with Eckart's tunnelling. That is in series with their meeting, as hard spheres 5 Å across, and with the products' parting, by detailed balance with such a meeting (or for a single product, with its falling apart at kT/h). They're forward rates, in the limit of high pressure, with any complex in a steady state. An error of 10 kJ/mol changes one eightfold at 300 °C. The shared entropies' error can be tenfold too, and isn't in the spread."}, "known_errors": ["Against measurements on small molecules, ωB97M-V missed three of our five marks. Its reaction enthalpies are off by 7 kJ/mol on average (8%) in 27 cases with no transition metal, which passed, and by 20 (24%) in 14 with one, which missed. Its 16 rates of abstraction are off threefold on average, which passed. Its 12 other rates are off twentyfold, and their changes between like cases by 106%, which missed. The worst are its only two of transition metals: Ti(NMe2)4 with NH3 is ten million times too slow, for no known reason, and Fe(CO)4 with H2, which changes spin, 20,000 times too fast. Its 20 activation energies are off by 7 kJ/mol (42%), which missed. In that order CCSD(T), which lacks that Ti case, is off by 6%, 16%, elevenfold, eightfold and 21%. Four more cases have no calculated rate. Nearly all the rates are of silanes and germanes, and none is of Mo, W, Ru, Rh or Ir, nor of an exchange between centres, a silylation, an addition to an oxo or a transfer of O.", "In 47 random cases with a rate, most of them small, a separate search from other random starts gave one over ten times higher in 1 (2%), by 300,000 times, and over ten times lower in 2.", "DFT refines only the potential's lowest saddle for a stage, unless that fails. "], "molecules": {"GeH(CH2CH3)3": {"spin": "singlet", "reacting_bonds": ["Ge–H 1.55 Å, order 0.95"], "charges_e": ["Ge +0.34"], "dipole_D": 0.57, "symmetry_number": 1}, "Zn(C2H5)2": {"spin": "singlet", "reacting_bonds": ["Zn–C 1.96 Å, order 0.97"], "charges_e": ["Zn +0.48"], "dipole_D": 0.13, "symmetry_number": 2}, "Ge(CH2CH3)4": {"spin": "singlet", "reacting_bonds": ["Ge–C 1.96 Å, order 1.03"], "charges_e": ["Ge +0.38"], "dipole_D": 0.0, "symmetry_number": 4}, "ZnH(C2H5)": {"spin": "singlet", "reacting_bonds": ["Zn–H 1.54 Å, order 0.94"], "charges_e": ["Zn +0.41"], "dipole_D": 0.54, "symmetry_number": 1}}, "reaction_enthalpy_at_298_K_kJ_mol": {"ωB97M-V": -19.5, "PW6B95-D3(BJ)": -14.0, "PBE0-D3(BJ)": -16.0, "r²SCAN-D4": -14.2, "range": "5.5 kJ/mol, 35% of their mean size", "signs": "agree"}, "of_which_zero_point_kJ_mol": -2.1, "reaction_entropy_at_298_K_J_mol_K": -19.0, "ωB97M-V_reaction_free_energy_at_1_bar_kJ_mol": {"100 °C": -12.6, "200 °C": -11.1, "300 °C": -9.7, "400 °C": -8.4}, "paths": [{"whole_spin": "singlet", "tries": 224, "path": "The lowest found. A lower one may exist.", "stages": [{"saddle_between": "the reactants' complex and the products' complex, by descents on the potential, whose saddle is like this one", "imaginary_mode_cm-1": "227i", "enthalpy_over_the_free_reactants_at_298_K_kJ_mol": {"ωB97M-V": 135.1, "PW6B95-D3(BJ)": 129.3, "PBE0-D3(BJ)": 128.5, "r²SCAN-D4": 119.8, "range": "15.3 kJ/mol, 12% of their mean size", "signs": "agree"}, "of_which_zero_point_kJ_mol": 1.1, "entropy_at_298_K_J_mol_K": -201.9, "parting": ["Ge–H 1.94 Å, order 0.25", "Zn–C 2.13 Å, order 0.57"], "forming": ["Ge–C 2.50 Å, order 0.36", "Zn–H 1.65 Å, order 0.66"], "other_bonds_between_the_two": ["Ge–Zn 2.57 Å, order 0.31"], "charge_on_the_first_reactants_atoms_e": 0.01, "structure_Å": "C 0.00 0.00 0.00; H 0.48 0.99 0.08; H -0.76 -0.05 0.79; H -0.52 -0.04 -0.97; C 1.02 -1.13 0.14; H 0.52 -2.11 0.02; H 1.78 -1.08 -0.65; Ge 1.90 -1.23 1.88; H 1.68 0.63 2.39; C 0.55 -1.38 3.33; H 0.05 -2.36 3.24; H -0.21 -0.60 3.17; C 1.19 -1.23 4.71; H 1.95 -2.01 4.89; H 1.69 -0.25 4.81; H 0.45 -1.29 5.52; C 2.95 -2.89 2.11; H 3.49 -3.08 1.16; H 3.73 -2.71 2.86; C 2.11 -4.11 2.49; H 1.27 -4.27 1.78; H 2.71 -5.04 2.49; H 1.67 -4.01 3.49; Zn 3.29 0.77 2.67; C 4.05 -0.32 1.01; H 3.85 -1.19 0.38; H 5.06 -0.48 1.42; C 3.99 0.95 0.15; H 4.23 1.87 0.70; H 4.70 0.91 -0.70; H 2.98 1.09 -0.28; C 4.52 1.82 3.80; H 4.26 2.89 3.71; H 4.34 1.56 4.86; C 6.00 1.60 3.45; H 6.68 2.22 4.07; H 6.30 0.55 3.59; H 6.22 1.85 2.40"}]}], "rates": {"°C": [100, 200, 300, 400], "log10_rate_constant_cm3_per_molecule_and_s": {"ωB97M-V": [-35.9, -31.8, -29.0, -27.1], "PW6B95-D3(BJ)": [-35.1, -31.1, -28.5, -26.6], "PBE0-D3(BJ)": [-35.0, -31.0, -28.4, -26.5], "r²SCAN-D4": [-33.8, -30.1, -27.6, -25.9], "range": [2.1, 1.7, 1.4, 1.2]}, "ωB97M-V_log10_chance_per_collision": [-26.3, -22.2, -19.5, -17.6], "ωB97M-V_limited_at_300_°C_by": "a saddle", "ωB97M-V_tunnelling_factor_at_the_highest_saddle": [1.0, 1.0, 1.0, 1.0]}, "run_times": ["search over shapes, conformers and spins, with the learned potential OrbMol-v2, 3 runs (9 to 23 atoms): 17 to 93 s each on 4 vCPUs (AMD EPYC).", "ωB97X-D3(BJ) relaxations and vibrations, and single points in four functionals, in PySCF, 3 runs (15 to 29 atoms): 303 to 3,598 s each on 8 vCPUs (AMD EPYC, Intel Xeon).", "search over shapes, conformers and spins, with the learned potential OrbMol-v2 (29 atoms): 106 s on 16 vCPUs (AMD EPYC).", "ωB97X-D3(BJ) relaxations and vibrations, and single points in four functionals, in PySCF (9 atoms): 127 s on 4 vCPUs (AMD EPYC).", "search for a reaction's path, with the learned potential OrbMol-v2, 2 runs (38 atoms): 1,537 to 3,829 s each on 16 vCPUs (AMD EPYC, Intel Xeon).", "ωB97X-D3(BJ) saddle search and vibrations, and single points in four functionals, in PySCF (38 atoms): 7,788 s on 16 vCPUs (Intel Xeon)."]}